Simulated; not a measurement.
{"material": "amorphous Si₉₅Ti₅ oxynitride with 30% N", "family": "silicate, aluminate and oxynitride glasses", "design": {"Al": 0, "Mg": 0, "Sr": 0, "La": 0, "Y": 0, "Sc": 0, "Ta": 0, "Ti": 5, "nitrogen": 30}, "nominal_atomic_percent": {"Si": 34.68, "Ti": 1.82, "O": 44.44, "N": 19.05}, "method": "One small cell of this glass, which a learned potential quenched from the melt. r²SCAN in the DFT code relaxed the atoms without spin, in a cell whose volume the potential had set, and HSE06 was run on the result. A gap lies between a cell's highest filled and lowest empty levels at Γ, so tail and defect states count. The formation energy is from the elements' crystals and O₂ and N₂ molecules, with no correction. The quench is many orders of magnitude faster than any real melt's, and the glass has no hydrogen or pores, so a deposited film may be denser or lighter. This composition may crystallise, unmix or lose nitrogen when it is really melted.", "check_against_measurements": "None of these values has been checked against measurements.", "atoms_in_the_cell": {"N": 16, "O": 36, "Si": 28, "Ti": 2}, "shows_crystalline_order": false, "formation_energy_ev_per_atom": -2.252, "r2scan_gap_ev": 2.696, "hse06_gap_ev": 3.814, "relaxation": {"converged": true, "steps": 5, "energy_change_ev": -0.103, "largest_force_left_ev_per_angstrom": 0.046}, "structure_from_the_learned_potential": {"cubic_cell_side_angstrom": 10.23, "positions_angstrom": {"N": [[5.819, 1.916, 0.905], [3.128, 7.272, 8.362], [7.023, 4.495, 0.163], [6.825, 3.842, 6.044], [6.906, 7.379, 0.855], [4.406, 4.448, 4.617], [1.051, 7.584, 5.95], [6.262, 7.582, 8.316], [7.462, 2.441, 8.482], [9.133, 0.229, 9.983], [6.604, 3.175, 3.34], [8.606, 2.542, 1.362], [1.429, 9.297, 9.614], [10.172, 0.378, 2.382], [4.572, 10.224, 2.613], [4.599, 8.796, 0.04]], "O": [[3.99, 2.81, 2.515], [3.716, 7.904, 5.168], [3.129, 0.945, 0.734], [2.55, 1.159, 8.498], [7.164, 0.606, 2.846], [9.543, 3.776, 7.34], [1.631, 8.733, 3.631], [2.267, 6.129, 3.913], [5.306, 5.177, 2.066], [4.865, 5.887, 9.845], [8.994, 7.988, 8.809], [9.815, 4.31, 9.888], [0.474, 1.724, 6.207], [3.023, 2.406, 6.388], [5.77, 1.299, 4.943], [6.113, 8.994, 4.562], [4.402, 3.057, 8.656], [0.682, 5.958, 8.169], [2.75, 8.007, 1.25], [4.989, 5.47, 7.196], [1.708, 3.62, 4.6], [6.773, 9.987, 9.203], [8.337, 1.81, 5.15], [0.824, 1.817, 0.218], [9.815, 8.002, 0.991], [9.863, 9.747, 5.081], [9.189, 7.534, 3.84], [8.861, 5.404, 1.833], [6.025, 6.462, 5.018], [1.779, 3.64, 8.439], [1.896, 0.962, 4.299], [8.683, 0.322, 7.316], [7.841, 5.518, 7.844], [4.789, 7.622, 2.828], [2.555, 5.438, 6.374], [8.482, 7.655, 6.383]], "Si": [[4.33, 1.437, 1.667], [9.917, 8.905, 9.858], [2.9, 8.286, 9.821], [7.907, 3.892, 7.445], [1.849, 6.634, 7.254], [0.345, 4.386, 8.466], [8.617, 4.183, 0.752], [9.663, 7.996, 5.342], [8.013, 0.75, 8.769], [9.752, 1.237, 1.054], [7.112, 2.074, 2.077], [4.802, 6.584, 8.353], [5.158, 7.693, 4.409], [6.067, 5.807, 0.74], [6.228, 8.528, 9.779], [2.73, 4.866, 4.852], [5.058, 3.937, 3.087], [0.829, 10.148, 3.623], [6.882, 2.527, 4.918], [2.974, 2.629, 8.001], [1.788, 2.18, 5.357], [5.871, 0.148, 3.765], [7.915, 7.162, 7.85], [9.357, 0.89, 5.981], [5.586, 5.051, 5.752], [1.909, 0.738, 9.907], [4.193, 8.699, 1.748], [2.189, 7.601, 4.628]], "Ti": [[8.606, 7.194, 2.037], [6.006, 3.029, 9.595]]}}, "structure_relaxed_by_dft": {"cubic_cell_side_angstrom": 10.23, "positions_angstrom": {"N": [[5.818, 1.933, 0.899], [3.122, 7.249, 8.378], [7.03, 4.492, 0.181], [6.818, 3.843, 6.049], [6.922, 7.387, 0.86], [4.404, 4.461, 4.609], [1.064, 7.562, 5.953], [6.262, 7.583, 8.316], [7.453, 2.455, 8.507], [9.122, 0.228, 10.01], [6.604, 3.184, 3.33], [8.618, 2.547, 1.362], [1.417, 9.291, 9.626], [10.214, 0.405, 2.398], [4.571, 10.218, 2.593], [4.595, 8.758, 0.044]], "O": [[3.986, 2.8, 2.514], [3.726, 7.881, 5.167], [3.128, 0.936, 0.711], [2.533, 1.151, 8.479], [7.158, 0.622, 2.833], [9.535, 3.766, 7.347], [1.64, 8.729, 3.633], [2.257, 6.117, 3.918], [5.301, 5.174, 2.052], [4.884, 5.852, 9.827], [8.977, 7.98, 8.83], [9.815, 4.319, 9.893], [0.485, 1.732, 6.192], [3.035, 2.43, 6.389], [5.767, 1.299, 4.937], [6.116, 8.996, 4.53], [4.372, 3.062, 8.682], [0.668, 5.956, 8.154], [2.722, 8.034, 1.256], [4.996, 5.491, 7.178], [1.719, 3.606, 4.586], [6.764, 10.008, 9.212], [8.332, 1.817, 5.153], [0.823, 1.816, 0.202], [9.794, 7.992, 0.991], [9.881, 9.757, 5.091], [9.2, 7.536, 3.862], [8.837, 5.404, 1.848], [6.044, 6.467, 4.994], [1.764, 3.636, 8.425], [1.95, 0.946, 4.312], [8.689, 0.349, 7.33], [7.837, 5.512, 7.858], [4.768, 7.612, 2.822], [2.544, 5.42, 6.381], [8.494, 7.645, 6.391]], "Si": [[4.316, 1.433, 1.652], [9.907, 8.915, 9.859], [2.903, 8.274, 9.83], [7.906, 3.891, 7.453], [1.845, 6.619, 7.253], [0.34, 4.384, 8.468], [8.622, 4.18, 0.752], [9.675, 7.992, 5.347], [8.007, 0.769, 8.783], [9.768, 1.25, 1.069], [7.118, 2.087, 2.07], [4.808, 6.58, 8.359], [5.164, 7.694, 4.394], [6.075, 5.813, 0.739], [6.227, 8.545, 9.767], [2.724, 4.857, 4.853], [5.052, 3.935, 3.074], [0.86, 10.155, 3.634], [6.877, 2.528, 4.911], [2.968, 2.627, 8.004], [1.81, 2.172, 5.352], [5.866, 0.158, 3.751], [7.91, 7.163, 7.854], [9.362, 0.893, 5.98], [5.589, 5.064, 5.736], [1.899, 0.735, 9.893], [4.172, 8.691, 1.754], [2.195, 7.591, 4.622]], "Ti": [[8.63, 7.184, 2.035], [5.978, 3.048, 9.616]]}}, "run_times": ["a learned potential's quench at 7 K/ps in LAMMPS, 4 melts to a run, 4 runs (397 to 400 atoms): 4,833 to 4,891 s each on 4 vCPUs (AMD EPYC).", "a learned potential's quench of 6 small cells in LAMMPS (82 atoms): 257 s on 4 vCPUs (AMD EPYC).", "r²SCAN relaxation, 6 runs (77 to 82 atoms): 31 to 56 s each on 16 vCPUs (AMD EPYC).", "r²SCAN single point, 6 runs (77 to 82 atoms): 6 to 12 s each on 16 vCPUs (AMD EPYC, Intel Xeon).", "HSE06 single point, 6 runs (77 to 82 atoms): 12 to 31 s each on 16 vCPUs (AMD EPYC, Intel Xeon)."]}